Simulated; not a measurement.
{"formula": "La5Cu2Ga3Al15", "space_group": "I4mm", "property": "orbital make-up of the electronic states", "method": {"name": "r²SCAN, with Löwdin's projections of the states", "program": "our DFT code", "known_error": "In our tests on 61 crystals, our DFT code and VASP agreed within 0.05 eV on a centre and 1 point on a share nine times in ten, but another choice of orbitals often changes a share by 10 to 60% of itself, and typically moves a centre by 0.1 eV, or by 0.3 for an early metal's d and 0.7 for a metal's p."}, "notes": ["Our DFT code projects the states on free atoms' orbitals, made orthogonal by Löwdin's method, and our own script averages over energy, so counts and shares are approximate.", "A shell's centre is the mean energy of the middle 80% of its filled states, over all its element's atoms, and its marks are the means around their 10% and 90% points. Its count includes its share of the bonds, so a formally empty shell has one too.", "Energies are from the Fermi level, and states are counted down to −12 eV, or −17 for La 5d, Ga 4s, Ga 4p and Al 3p. A shell may have gaps between its marks, so its centre is a mean and needn't be a level. Weight in a distant band can pull a mark far out, and the centre too.", "Densities of states are of both spins, and are converged to about 5%, except beside narrow peaks and in dips. Those at the Fermi level are averaged over about 0.1 eV, so beside a steep edge they take in its tail.", "The rest of the states lies in shells that aren't named, such as most elements' outer s, or in no orbital, as between the atoms. Most metals' empty p shells aren't projected on, so their neighbours' counts and shares take in part of that weight.", "The d shell of La is wide enough to take in part of the neighbours' states, so its weight in the filled states and at the Fermi level can be too high.", "The f shell of La is empty in the free atom, so its count is mixed in from other states, and its weight in the filled states and at the Fermi level depends much on the projection."], "structure": {"cell": {"a": 4.294, "c": 54.851}, "sites": [["La", "2a", 0, 0, 0], ["La", "2a", 0, 0, 0.196], ["La", "2a", 0, 0, 0.3972], ["La", "2a", 0, 0, 0.5995], ["La", "2a", 0, 0, 0.7951], ["Cu", "2a", 0, 0, 0.0736], ["Cu", "2a", 0, 0, 0.6711], ["Ga", "2a", 0, 0, 0.2724], ["Ga", "2a", 0, 0, 0.4763], ["Ga", "2a", 0, 0, 0.8744], ["Al", "2a", 0, 0, 0.1179], ["Al", "2a", 0, 0, 0.3187], ["Al", "2a", 0, 0, 0.522], ["Al", "2a", 0, 0, 0.7154], ["Al", "2a", 0, 0, 0.9208], ["Al", "4b", 0, 0.5, 0.0509], ["Al", "4b", 0, 0.5, 0.1482], ["Al", "4b", 0, 0.5, 0.2448], ["Al", "4b", 0, 0.5, 0.3467], ["Al", "4b", 0, 0.5, 0.4489]], "relaxed_in": "r²SCAN", "starting_structure": "a guess, made by putting other elements into another crystal's structure, and relaxing or resizing it with learned potentials"}, "values": {"filled_shells": {"La 5d": {"electrons_per_atom": 2.3, "centre_eV": -2.41, "lower_mark_eV": -6.4, "upper_mark_eV": -0.4}, "La 4f": {"electrons_per_atom": 0.2, "centre_eV": -1.55, "lower_mark_eV": -4.5, "upper_mark_eV": -0.1}, "Cu 3d": {"electrons_per_atom": 9.7, "centre_eV": -3.72, "lower_mark_eV": -4.3, "upper_mark_eV": -2.9}, "Ga 4s": {"electrons_per_atom": 1.0, "centre_eV": -7.23, "lower_mark_eV": -9.5, "upper_mark_eV": -2.5}, "Ga 4p": {"electrons_per_atom": 2.3, "centre_eV": -3.35, "lower_mark_eV": -6.8, "upper_mark_eV": -1.1}, "Al 3p": {"electrons_per_atom": 2.1, "centre_eV": -3.39, "lower_mark_eV": -7.6, "upper_mark_eV": -1.0}}, "states_at_the_fermi_level_per_eV_per_atom": 0.47, "mean_states_per_eV_per_atom_in_ranges_from_the_fermi_level": {"−1.5 to 0 eV": 0.36, "−0.3 to 0 eV": 0.36, "0 to 0.3 eV": 0.41, "0 to 1.5 eV": 0.53}, "shares_at_the_fermi_level_percent": {"La 5d": 33, "Al 3p": 30, "Ga 4p": 8, "La 4f": 7, "Ga 4s": 5, "Cu 3d": 1, "the rest": 16}, "states_at_the_fermi_level_per_eV_per_atom_of_its_element": {"La 5d": 0.79, "La 4f": 0.17, "Cu 3d": 0.066, "Ga 4s": 0.19, "Ga 4p": 0.3, "Al 3p": 0.23}}, "ground_state": {"method": "r²SCAN", "program": "our DFT code", "energy_above_hull_meV_per_atom": 7, "magnetic_order": "none"}, "notes_on_the_results": {"notes": ["Within 1.5 eV of the Fermi level the density of states, per eV and atom and averaged over about 0.1 eV, is highest (0.84) at the upper end of that range. Within 1.5 eV of the Fermi level it is lowest (0.25) at −0.40 eV."]}, "run_times": {"this_property": ["Our DFT code, r²SCAN single point with density of states (25 atoms, 8×8×8 k-mesh, 15×15×15 k-mesh for the density of states): 5.4 min on 16 vCPUs (AMD EPYC)."]}}